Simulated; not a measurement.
{"series": "Cu at the Σ9 (221)[1-10] symmetric tilt boundary of fcc metals", "what_changes": "the host", "about": "These values are gathered from the members' own records, and the series may have further members that aren't given here. A pair of members is compared in the methods that have both. The methods disagree on it if two put it in opposite orders, each by more than any stated margin, and it's otherwise too close to tell if one is within that margin. Signs are counted likewise. A percentage is null where the mean size is within the margin. Agreement between methods doesn't show that they're right.", "quantities": [{"quantity": "segregation energy, in eV: the guest's lowest form at the boundary less its lowest in the bulk, so negative where it's bound", "methods_and_checks": [{"for": ["Al", "Rh", "Ir"], "about": "r²SCAN relaxations, from a learned potential's search, with the other methods as single points on those structures, scaled to their own lattices. They're at 0 K, with one guest in a small periodic cell. In our tests on 14 cases in metals, twice the area moved the lowest segregation energy by 0.04 eV on average (6% of the mean size, and at most 0.20 eV), and the change in the work of separation by 0.05 eV on average (5% of the mean size, and at most 0.39 eV). Harder searches on other potentials found a form over 0.05 eV lower, in the bulk or at the boundary, in none of 40 random cases, and on the faces in 1 of 40. This sort missed its lab check, of segregation energies in metals. Differences between guests' enthalpies in one metal were off by 0.43 eV, or 139% of their measured size. The median of three of our higher-energy boundaries stood for a polycrystal. Ours is the lowest site's energy at 0 K, while a measurement is made hot, and averages over many sites."}, {"for": ["Ni"], "about": "In our tests on 14 cases in metals, twice the area moved the lowest segregation energy by 0.04 eV on average (6% of the mean size, and at most 0.20 eV), and the change in the work of separation by 0.05 eV on average (5% of the mean size, and at most 0.39 eV). Harder searches on other potentials found a form over 0.05 eV lower, in the bulk or at the boundary, in none of 40 random cases, and on the faces in 1 of 40. This sort missed its lab check, of segregation energies in metals. Differences between guests' enthalpies in one metal were off by 0.43 eV, or 139% of their measured size. The median of three of our higher-energy boundaries stood for a polycrystal. Ours is the lowest site's energy at 0 K, while a measurement is made hot, and averages over many sites."}], "members": [{"member": "Al", "r²SCAN": -0.36, "PBEsol": -0.4, "RPBE": -0.28}, {"member": "Ni"}, {"member": "Rh", "r²SCAN": -0.13, "PBEsol": -0.13, "RPBE": -0.11}, {"member": "Ir", "r²SCAN": -0.21, "PBEsol": -0.22, "RPBE": -0.21}]}, {"quantity": "change in the ideal work of separation, in eV for each guest, when the boundary is parted into two free faces, with the guest in its lowest form on or just under either face", "methods_and_checks": [{"for": ["Al", "Rh", "Ir"], "about": "r²SCAN relaxations, from a learned potential's search, with the other methods as single points on those structures, scaled to their own lattices. They're at 0 K, with one guest in a small periodic cell. In our tests on 14 cases in metals, twice the area moved the lowest segregation energy by 0.04 eV on average (6% of the mean size, and at most 0.20 eV), and the change in the work of separation by 0.05 eV on average (5% of the mean size, and at most 0.39 eV). Harder searches on other potentials found a form over 0.05 eV lower, in the bulk or at the boundary, in none of 40 random cases, and on the faces in 1 of 40. This sort passed its lab check, of the sign of a guest's effect on cohesion in metals. Most of those measurements are loose, and the size of the change is unchecked."}, {"for": ["Ni"], "about": "In our tests on 14 cases in metals, twice the area moved the lowest segregation energy by 0.04 eV on average (6% of the mean size, and at most 0.20 eV), and the change in the work of separation by 0.05 eV on average (5% of the mean size, and at most 0.39 eV). Harder searches on other potentials found a form over 0.05 eV lower, in the bulk or at the boundary, in none of 40 random cases, and on the faces in 1 of 40. This sort passed its lab check, of the sign of a guest's effect on cohesion in metals. Most of those measurements are loose, and the size of the change is unchecked."}], "members": [{"member": "Al", "r²SCAN": 0.23, "PBEsol": 0.29, "RPBE": 0.12}, {"member": "Ni"}, {"member": "Rh", "note": "In r²SCAN, on the faces, the cell without the guest is magnetic, which may be an artefact.", "r²SCAN": -0.46, "PBEsol": -0.57, "RPBE": -0.48}, {"member": "Ir", "r²SCAN": -0.6, "PBEsol": -0.68, "RPBE": -0.6}]}]}